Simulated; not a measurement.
{"material": "Cmcm YBO₃(100) on Fm-3m RaF₂(110)", "family": "junctions of semiconductors and insulators", "design": {"substrate": "RaF2", "film": "YBO3", "fit": 1}, "method": "One abrupt interface between two stoichiometric slabs in vacuum, at 0 K, with the film strained to the substrate. Indices are on the axes of each space group's standard setting. Each crystal was relaxed beforehand in r²SCAN+rVV10 in VASP. The learned potential PET-MAD ranked its faces and endings, and with D3 chose the arrangement, and but for magnetic metals and some other magnets set the film's thinning and inner displacements and each slab's far face, which DFT holds as they are. r²SCAN+rVV10 in our DFT code (PAW, 480 eV, dipole correction) relaxed up to 6 Å on each side of the interface, and the same atoms of each slab alone, for up to three pairs of endings. The values are those of the pair with the highest work of separation less the cost of its two cuts, which is the potential's less what the bare slabs gain in DFT. Band edges are those of the unstrained bulk crystals in HSE06, plus any spin–orbit shift from r²SCAN in VASP, lined up by the atoms' potentials in each slab's middle, and followed to the interface along any field there.", "check_against_measurements": {"summary": "The valence offsets were compared with published measurements on 103 pairs, whatever face was measured, and the conduction offsets on 40, many of them derived from measured gaps. They were 0.91 and 0.93 eV off (root mean square). Half of the valence offsets were within 0.38 eV, but 19 missed by over 1 eV, and the worst by 3.9 eV. Sorted afterwards, those with a face that is said to be made neutral by a partly filled plane, or with a warning of a field, did no better than predicting no change, and those with a gap of over 6 eV were about 1.2 eV off. The work and the dipole are unchecked. About a fifth of the library was added after this comparison: most of its magnets, ordered alloys and semimetals, every crystal of over 24 atoms, and those with Pr, Nd or a noble gas.", "properties": {"valence offset": {"bar": "missed, with a mean error in a change of 0.92 eV, against a bar of 0.35 and 1.76 for predicting no change", "least_change_taken_as_resolved": "0.95 eV"}, "conduction offset": {"bar": "missed, with a mean error in a change of 0.70 eV, against a bar of 0.35 and 1.42 for predicting no change", "least_change_taken_as_resolved": "0.95 eV"}}}, "known_limit": "Our DFT code often warns that a k-mesh, which is shifted off Γ, lacks the crystal's symmetry. For 107 bulk crystals with that warning, the HSE06 gaps were within 0.1 eV of VASP's. Its effect on the slabs is untested.", "warnings": ["Only those faces of YBO₃ that have small cells were tried, so it may have one of lower energy.", "Nothing tests how far the two crystals would react in time, or whether this interface could be grown. Other faces, endings or oxygen contents can give very different values."], "caution": "Some of these results are doubtful; see the notes after them.", "substrate": {"formula": "RaF2", "space_group": "Fm-3m", "lattice_lengths_A": [6.355, 6.355, 6.355], "face": "(110)", "cells_in_the_ending": 1, "outer_planes_before_relaxing": "RaF₂, RaF₂ at 2.2 Å", "on_the_relaxed_bare_face": "each element's outermost atom lies at a depth of 0.0 Å for F and 0.0 Å for Ra", "hse06_gap_eV": 7.8, "r2scan_rvv10_gap_without_spin_orbit_coupling_eV": 6.5, "spin_orbit_coupling_included": true, "bare_ionisation_energy_eV": 7.79, "bare_electron_affinity_eV": -0.01}, "film": {"formula": "YBO3", "space_group": "Cmcm", "lattice_lengths_A": [11.308, 6.519, 8.816], "face": "(100)", "cells_in_the_ending": 1, "outer_planes_before_relaxing": "Y₂O₄, B₂O₂ at 0.7 Å, Y₂B₂O₆ at 2.0 Å", "on_the_relaxed_bare_face": "each element's outermost atom lies at a depth of 0.0 Å for O, 0.3 Å for Y and 0.6 Å for B", "note": "The lattice lengths are the unstrained crystal's, and the bare levels the strained film's.", "hse06_gap_eV": 7.12, "r2scan_rvv10_gap_without_spin_orbit_coupling_eV": 5.88, "spin_orbit_coupling_included": true, "bare_ionisation_energy_eV": 7.02, "bare_electron_affinity_eV": -0.1}, "fit": "1 cell of YBO₃(100) on 2 of RaF₂(110), with [010] along [001], in 57.1 Å² and 174 atoms; the film is strained by +1.9% and −2.5% in the plane and +0.0% along its normal", "values": {"valence_offset_eV": 1.66, "conduction_offset_eV": 0.97, "work_of_separation_J_per_m2": 1.26, "shortest_distance_across_A": 2.17, "interface_dipole_eV": 0.88, "alignment": "staggered (type II), with the lower conduction edge in RaF₂ and the higher valence edge in YBO₃"}, "standard_errors": {}, "definitions": {"valence_offset_eV": "The film's valence edge less the substrate's.", "conduction_offset_eV": "The film's conduction edge less the substrate's.", "work_of_separation_J_per_m2": "The energy to part the interface into two relaxed slabs, with the film still strained.", "shortest_distance_across_A": "The shortest distance between an atom of the substrate and one of the film.", "interface_dipole_eV": "How far joining raises the film's levels against the substrate's, from where a common vacuum level puts them."}, "search": ["the learned potential PET-MAD, with D3's dispersion, relaxed 32 placings, and has a work of separation of 1.86 J/m² for this one", "RaF₂ ends, before relaxing and in one cell of its face, in RaF₂, RaF₂ at 2.2 Å", "YBO₃ ends, before relaxing and in one cell of its face, in Y₂O₄, B₂O₂ at 0.7 Å, Y₂B₂O₆ at 2.0 Å"], "other_endings": [], "bonding": "shortest distance across 2.17 Å (Y–F, the film's atom first); contacts within 1.17 times their covalent radii and 0.7 Å of both atoms' shortest: Y–F 3.5 per nm² at 2.17–2.18 Å, O–Ra 7.0 per nm² at 2.81–2.89 Å, B–Ra 3.5 per nm² at 3.20–3.27 Å", "structure": {"cell_A": [[0.0, 6.355, 0.0], [-8.987, 0.0, 0.0], [0.0, 0.0, 56.0]], "symbols": "Ra F F Ra F F Ra F F Ra F F Ra F F Ra F F Ra F F Ra F F Ra F F Ra F F Ra F F Ra F F Ra F F Ra F F Ra F F Ra F F Ra F F Ra F F O O O O Y Y B B O O Y Y B B O O O O O O O O B B Y Y O O O O O O O O Y Y B B O O Y Y B B O O O O O O O O B B Y Y O O O O O O O O Y Y B B O O Y Y B B O O O O O O O O B B Y Y O O O O O O O O Y Y B B O O Y Y B B O O O O O O O O B B Y Y O O O O", "substrate_atoms": 54, "positions_from_the_learned_potential_A": [[-4.52, 0.01, 7.4], [-2.27, 1.49, 7.5], [-2.27, 4.89, 7.53], [-2.25, 3.18, 9.58], [-4.5, 4.8, 9.65], [-4.5, 1.55, 9.64], [-4.49, 0.0, 11.96], [-2.25, 1.59, 11.96], [-2.25, 4.77, 11.96], [-2.25, 3.18, 14.21], [-4.49, 4.77, 14.21], [-4.49, 1.59, 14.21], [-4.49, 0.0, 16.46], [-2.25, 1.59, 16.46], [-2.25, 4.77, 16.46], [-2.25, 3.18, 18.7], [-4.49, 4.77, 18.7], [-4.49, 1.59, 18.7], [-4.49, 0.02, 21.08], [-2.26, 1.62, 20.96], [-2.25, 4.76, 20.91], [-2.21, 3.21, 23.27], [-4.48, 4.59, 23.13], [-4.48, 1.6, 23.36], [-4.47, 6.22, 25.5], [-1.64, 2.55, 25.8], [-2.21, 6.02, 24.07], [-0.03, 0.01, 7.4], [-6.77, 1.49, 7.5], [-6.76, 4.89, 7.53], [-6.75, 3.18, 9.58], [-0.0, 4.8, 9.65], [-0.0, 1.55, 9.64], [-8.99, 0.0, 11.96], [-6.74, 1.59, 11.96], [-6.74, 4.77, 11.96], [-6.74, 3.18, 14.21], [-8.99, 4.77, 14.21], [0.0, 1.59, 14.21], [0.0, 0.0, 16.46], [-6.74, 1.59, 16.46], [-6.74, 4.77, 16.46], [-6.74, 3.18, 18.7], [0.0, 4.77, 18.7], [-8.99, 1.59, 18.7], [-8.98, 6.35, 21.06], [-6.72, 1.62, 20.96], [-6.72, 4.77, 20.91], [-6.75, 3.21, 23.27], [-8.97, 4.66, 23.18], [-8.97, 1.67, 23.14], [-8.97, 0.13, 25.59], [-7.28, 2.55, 25.8], [-6.74, 6.02, 24.07], [-5.76, 4.16, 48.6], [-3.18, 4.16, 48.6], [-7.67, 1.87, 48.6], [-1.26, 1.86, 48.6], [-2.22, 6.19, 48.29], [-6.71, 6.19, 48.29], [-8.96, 1.6, 48.04], [-4.47, 4.42, 48.04], [-8.96, 0.04, 47.89], [-4.47, 5.98, 47.89], [-2.22, 3.01, 46.79], [-6.71, 3.02, 46.8], [-4.47, 0.35, 46.58], [-8.96, 5.68, 46.58], [-4.47, 3.77, 46.66], [-8.96, 2.26, 46.66], [-3.17, 1.02, 46.58], [-1.27, 5.01, 46.58], [-7.66, 5.01, 46.58], [-5.76, 1.02, 46.58], [-4.47, 5.85, 45.39], [-8.96, 0.17, 45.39], [-4.47, 4.34, 45.27], [-8.96, 1.68, 45.27], [-2.22, 6.19, 44.66], [-6.71, 6.19, 44.66], [-7.71, 2.02, 44.64], [-1.22, 2.02, 44.64], [-5.72, 4.0, 44.64], [-3.22, 4.0, 44.64], [-5.72, 0.82, 42.95], [-3.21, 0.84, 42.95], [-7.7, 5.21, 42.95], [-1.23, 5.19, 42.96], [-2.22, 3.02, 42.89], [-6.71, 3.01, 42.88], [-8.96, 4.84, 42.33], [-4.47, 1.19, 42.33], [-8.96, 3.36, 42.2], [-4.47, 2.67, 42.2], [-2.22, 6.19, 40.96], [-6.71, 6.19, 40.97], [-4.46, 3.5, 40.97], [-8.96, 2.53, 40.97], [-4.47, 0.56, 40.97], [-8.96, 5.47, 40.97], [-3.18, 4.19, 40.97], [-1.26, 1.84, 40.97], [-7.68, 1.84, 40.96], [-5.75, 4.19, 40.96], [-4.47, 2.67, 39.73], [-8.96, 3.36, 39.73], [-4.47, 1.19, 39.6], [-8.96, 4.85, 39.6], [-2.22, 3.01, 39.04], [-6.71, 3.01, 39.05], [-7.7, 5.21, 38.98], [-1.23, 5.19, 38.98], [-5.72, 0.82, 38.98], [-3.21, 0.84, 38.98], [-5.72, 3.99, 37.3], [-3.21, 4.02, 37.3], [-7.7, 2.04, 37.3], [-1.23, 2.01, 37.3], [-2.22, 6.19, 37.23], [-6.71, 6.19, 37.23], [-8.96, 1.67, 36.68], [-4.47, 4.36, 36.68], [-8.96, 0.18, 36.55], [-4.47, 5.85, 36.55], [-2.22, 3.01, 35.31], [-6.71, 3.01, 35.31], [-4.46, 0.32, 35.31], [-8.96, 5.71, 35.31], [-4.47, 3.74, 35.31], [-8.96, 2.29, 35.31], [-3.18, 1.02, 35.31], [-1.26, 5.01, 35.31], [-7.68, 5.01, 35.31], [-5.75, 1.01, 35.31], [-4.47, 5.85, 34.07], [-8.96, 0.18, 34.07], [-4.47, 4.36, 33.95], [-8.96, 1.67, 33.95], [-2.22, 6.19, 33.39], [-6.71, 6.19, 33.39], [-7.7, 2.03, 33.33], [-1.23, 2.01, 33.32], [-5.72, 4.0, 33.33], [-3.21, 4.01, 33.32], [-5.73, 0.82, 31.6], [-3.21, 0.83, 31.6], [-7.7, 5.2, 31.59], [-1.23, 5.2, 31.59], [-2.22, 3.01, 31.63], [-6.71, 3.01, 31.63], [-8.96, 4.84, 30.99], [-4.47, 1.19, 31.0], [-8.96, 3.34, 30.87], [-4.47, 2.68, 30.86], [-2.22, 6.18, 29.62], [-6.71, 6.18, 29.62], [-4.47, 3.52, 29.66], [-8.96, 2.51, 29.67], [-4.46, 0.59, 29.62], [-8.96, 5.43, 29.6], [-3.18, 4.19, 29.64], [-1.26, 1.83, 29.64], [-7.67, 1.83, 29.64], [-5.76, 4.19, 29.64], [-4.47, 2.75, 28.36], [-8.96, 3.28, 28.38], [-4.47, 1.23, 28.29], [-8.96, 4.79, 28.25], [-2.19, 2.98, 27.89], [-6.74, 2.98, 27.89], [-7.69, 5.11, 27.62], [-1.24, 5.11, 27.62], [-5.73, 0.9, 27.66], [-3.21, 0.9, 27.65]], "relaxed_positions_A": [[-4.52, 0.01, 7.4], [-2.27, 1.49, 7.5], [-2.27, 4.89, 7.53], [-2.25, 3.18, 9.58], [-4.5, 4.8, 9.65], [-4.5, 1.55, 9.64], [-4.49, 0.0, 11.96], [-2.25, 1.59, 11.96], [-2.25, 4.77, 11.96], [-2.25, 3.18, 14.21], [-4.49, 4.77, 14.21], [-4.49, 1.59, 14.21], [-4.49, 0.0, 16.46], [-2.25, 1.59, 16.46], [-2.25, 4.77, 16.46], [-2.25, 3.18, 18.7], [-4.49, 4.77, 18.7], [-4.49, 1.59, 18.7], [-4.49, 0.02, 20.95], [-2.26, 1.61, 20.96], [-2.24, 4.79, 20.92], [-2.2, 3.26, 23.17], [-4.49, 4.75, 23.12], [-4.49, 1.68, 23.26], [-4.49, 6.44, 25.33], [-1.79, 2.38, 25.81], [-2.26, 5.28, 24.87], [-0.03, 0.01, 7.4], [-6.77, 1.49, 7.5], [-6.76, 4.89, 7.53], [-6.75, 3.18, 9.58], [-0.0, 4.8, 9.65], [-0.0, 1.55, 9.64], [-8.99, 0.0, 11.96], [-6.74, 1.59, 11.96], [-6.74, 4.77, 11.96], [-6.74, 3.18, 14.21], [-8.99, 4.77, 14.21], [0.0, 1.59, 14.21], [0.0, 0.0, 16.46], [-6.74, 1.59, 16.46], [-6.74, 4.77, 16.46], [-6.74, 3.18, 18.7], [0.0, 4.77, 18.7], [-8.99, 1.59, 18.7], [-8.99, 6.38, 20.96], [-6.73, 1.61, 20.95], [-6.75, 4.79, 20.92], [-6.78, 3.26, 23.17], [-8.98, 4.81, 23.14], [-8.98, 1.6, 23.21], [-8.98, 0.04, 25.48], [-7.15, 2.36, 25.81], [-6.71, 5.26, 24.89], [-5.76, 4.14, 48.63], [-3.18, 4.14, 48.63], [-7.68, 1.84, 48.63], [-1.27, 1.84, 48.62], [-2.22, 6.17, 48.32], [-6.72, 6.17, 48.32], [-8.96, 1.58, 48.07], [-4.47, 4.4, 48.07], [-8.96, 0.02, 47.92], [-4.47, 5.96, 47.92], [-2.22, 2.99, 46.82], [-6.72, 2.99, 46.82], [-4.47, 0.32, 46.61], [-8.96, 5.65, 46.61], [-4.47, 3.74, 46.68], [-8.96, 2.24, 46.68], [-3.17, 0.99, 46.61], [-1.27, 4.98, 46.61], [-7.67, 4.98, 46.61], [-5.77, 1.0, 46.61], [-4.47, 5.83, 45.42], [-8.97, 0.15, 45.42], [-4.47, 4.32, 45.3], [-8.96, 1.66, 45.29], [-2.22, 6.17, 44.68], [-6.72, 6.17, 44.69], [-7.71, 2.0, 44.67], [-1.23, 2.0, 44.67], [-5.72, 3.98, 44.67], [-3.22, 3.98, 44.67], [-5.73, 0.79, 42.98], [-3.22, 0.81, 42.98], [-7.71, 5.19, 42.98], [-1.23, 5.16, 42.98], [-2.22, 2.99, 42.92], [-6.72, 2.99, 42.91], [-8.96, 4.82, 42.36], [-4.47, 1.16, 42.36], [-8.96, 3.33, 42.23], [-4.47, 2.65, 42.23], [-2.22, 6.17, 40.99], [-6.72, 6.17, 40.99], [-4.47, 3.47, 40.99], [-8.97, 2.51, 40.99], [-4.47, 0.54, 40.99], [-8.97, 5.45, 40.99], [-3.18, 4.17, 40.99], [-1.27, 1.81, 40.99], [-7.69, 1.81, 40.99], [-5.75, 4.16, 40.99], [-4.47, 2.65, 39.75], [-8.96, 3.34, 39.75], [-4.47, 1.16, 39.63], [-8.96, 4.82, 39.63], [-2.22, 2.99, 39.07], [-6.72, 2.99, 39.08], [-7.71, 5.19, 39.01], [-1.23, 5.17, 39.0], [-5.73, 0.79, 39.01], [-3.22, 0.81, 39.0], [-5.73, 3.97, 37.32], [-3.22, 3.99, 37.33], [-7.71, 2.01, 37.32], [-1.23, 1.99, 37.33], [-2.22, 6.17, 37.26], [-6.72, 6.17, 37.26], [-8.96, 1.64, 36.7], [-4.47, 4.34, 36.7], [-8.96, 0.16, 36.58], [-4.47, 5.82, 36.58], [-2.22, 2.99, 35.34], [-6.72, 2.99, 35.34], [-4.47, 0.3, 35.34], [-8.97, 5.69, 35.34], [-4.47, 3.72, 35.34], [-8.97, 2.27, 35.34], [-3.18, 0.99, 35.34], [-1.27, 4.99, 35.34], [-7.69, 4.99, 35.34], [-5.75, 0.98, 35.34], [-4.47, 5.82, 34.1], [-8.96, 0.16, 34.1], [-4.47, 4.34, 33.97], [-8.96, 1.64, 33.97], [-2.22, 6.17, 33.42], [-6.72, 6.17, 33.42], [-7.71, 2.01, 33.35], [-1.23, 1.99, 33.35], [-5.73, 3.97, 33.35], [-3.22, 3.99, 33.35], [-5.73, 0.82, 31.68], [-3.22, 0.82, 31.68], [-7.71, 5.15, 31.68], [-1.23, 5.15, 31.68], [-2.23, 2.99, 31.63], [-6.71, 2.99, 31.62], [-8.96, 4.81, 31.06], [-4.47, 1.16, 31.06], [-8.97, 3.3, 30.92], [-4.47, 2.66, 30.91], [-2.23, 6.15, 29.59], [-6.71, 6.15, 29.59], [-4.47, 3.49, 29.69], [-8.96, 2.47, 29.71], [-4.47, 0.56, 29.7], [-8.96, 5.41, 29.69], [-3.18, 4.17, 29.69], [-1.27, 1.79, 29.68], [-7.67, 1.79, 29.68], [-5.76, 4.17, 29.69], [-4.47, 2.72, 28.4], [-8.96, 3.25, 28.44], [-4.47, 1.18, 28.34], [-8.96, 4.77, 28.32], [-2.18, 2.95, 27.87], [-6.76, 2.95, 27.87], [-7.7, 5.1, 27.72], [-1.24, 5.1, 27.72], [-5.73, 0.85, 27.74], [-3.21, 0.85, 27.73]], "largest_force_eV_per_A": 0.2}, "notes_on_the_results": {"warnings": ["Relaxation hadn't settled in the joined cell (0.20 eV/Å)."]}, "run_times": ["structure search with the learned potential PET-MAD and D3 (174 atoms): 615 s on 16 vCPUs (AMD EPYC).", "r²SCAN+rVV10 potentials and edges of a bulk crystal in our DFT code (3 atoms): 5 s on 16 vCPUs (AMD EPYC).", "HSE06 band edges of a bulk crystal in our DFT code (3 atoms): 33 s on 16 vCPUs (AMD EPYC).", "r²SCAN+rVV10 potentials and edges of a bulk crystal in our DFT code (30 atoms): 10 s on 16 vCPUs (Intel Xeon).", "HSE06 band edges of a bulk crystal in our DFT code (30 atoms): 8 s on 60 vCPUs (AMD EPYC).", "r²SCAN+rVV10 relaxation of a slab in our DFT code, 4 runs (54 to 174 atoms): 284 to 4,869 s each on 16 vCPUs (AMD EPYC, Intel Xeon).", "r²SCAN+rVV10 single point of a slab in our DFT code, 2 runs (54 to 174 atoms): 134 to 3,533 s each on 16 vCPUs (AMD EPYC, Intel Xeon).", "r²SCAN+rVV10 relaxation of a slab in our DFT code (120 atoms): 123 s on 16 vCPUs (Intel Xeon).", "r²SCAN+rVV10 single point of a slab in our DFT code (120 atoms): 80 s on 16 vCPUs (Intel Xeon)."]}